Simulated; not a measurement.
{"material": "I4₁/amd HfSiO₄(100) on Fm-3m CaF₂(111)", "family": "junctions of semiconductors and insulators", "design": {"substrate": "CaF2", "film": "HfSiO4", "fit": 1}, "method": "One abrupt interface between two stoichiometric slabs in vacuum, at 0 K, with the film strained to the substrate. Each crystal was relaxed beforehand in r²SCAN+rVV10 in VASP. The learned potential PET-MAD ranked its faces and endings, and with D3 chose the arrangement, and but for a ferromagnet set the film's thinning and inner displacements and each slab's far face, which DFT holds as they are. r²SCAN+rVV10 in our DFT code (PAW, 480 eV, dipole correction) relaxed up to 6 Å on each side of the interface, and the same atoms of each slab alone, for up to three pairs of endings. The values are those of the pair with the highest work of separation less what its two cuts cost in the potential. Band edges are those of the unstrained bulk crystals in HSE06, plus any spin–orbit shift from r²SCAN in VASP, lined up by the atoms' potentials in each slab's middle, and followed to the interface along any field there.", "check_against_measurements": {"summary": "The valence offsets were compared with published measurements on 103 pairs, whatever face was measured, and the conduction offsets on 40, many of them derived from measured gaps. They were 0.91 and 0.93 eV off (root mean square). Half of the valence offsets were within 0.38 eV, but 19 missed by over 1 eV, and the worst by 3.9 eV. Sorted afterwards, those with a face that is said to be made neutral by a partly filled plane, or with a warning of a field, did no better than predicting no change, and those with a gap of over 6 eV were about 1.2 eV off. The work and the dipole are unchecked. About a fifth of the library was added after this comparison: most of its magnets, ordered alloys and semimetals, every crystal of over 24 atoms, and those with Pr, Nd or a noble gas.", "properties": {"valence offset": {"bar": "missed, with a mean error in a change of 0.92 eV, against a bar of 0.35 and 1.76 for predicting no change", "least_change_taken_as_resolved": "0.95 eV"}, "conduction offset": {"bar": "missed, with a mean error in a change of 0.70 eV, against a bar of 0.35 and 1.42 for predicting no change", "least_change_taken_as_resolved": "0.95 eV"}}}, "known_limit": "Our DFT code often warns that a k-mesh, which is shifted off Γ, lacks the crystal's symmetry. For 107 bulk crystals with that warning, the HSE06 gaps were within 0.1 eV of VASP's. Its effect on the slabs is untested.", "warnings": ["Nothing tests whether the two crystals would react, or whether this interface could be grown. Other faces, endings or oxygen contents can give very different values."], "caution": "Some of these results are doubtful; see the notes after them.", "substrate": {"formula": "CaF2", "space_group": "Fm-3m", "lattice_lengths_A": [5.427, 5.427, 5.427], "face": "(111)", "cells_in_the_ending": 1, "outer_planes_before_relaxing": "F, Ca at 0.8 Å, F at 1.6 Å", "hse06_gap_eV": 9.49, "spin_orbit_coupling_included": false, "bare_ionisation_energy_eV": 9.65, "bare_electron_affinity_eV": 0.16}, "film": {"formula": "HfSiO4", "space_group": "I4_1/amd", "lattice_lengths_A": [6.557, 6.557, 5.963], "face": "(100)", "cells_in_the_ending": 1, "outer_planes_before_relaxing": "O₂, Hf₂Si₂O₄ at 1.2 Å, O₂ at 2.4 Å", "hse06_gap_eV": 7.29, "spin_orbit_coupling_included": true, "bare_ionisation_energy_eV": 9.24, "bare_electron_affinity_eV": 1.95}, "fit": "2 cells of HfSiO₄(100) on 6 of CaF₂(111), with [010] along [1-21], in 76.5 Å² and 252 atoms; the film is strained by +1.4% and −3.5% in the plane and +1.1% along its normal", "values": {"valence_offset_eV": 1.22, "conduction_offset_eV": -0.98, "work_of_separation_J_per_m2": 1.04, "shortest_distance_across_A": 2.05, "interface_dipole_eV": 0.81, "alignment": "straddling (type I), with the lower conduction edge in HfSiO₄ and the higher valence edge in HfSiO₄"}, "standard_errors": {}, "definitions": {"valence_offset_eV": "The film's valence edge less the substrate's.", "conduction_offset_eV": "The film's conduction edge less the substrate's.", "work_of_separation_J_per_m2": "The energy to part the interface into two relaxed slabs, with the film still strained.", "shortest_distance_across_A": "The shortest distance between an atom of the substrate and one of the film.", "interface_dipole_eV": "How far joining raises the film's levels against the substrate's, from where a common vacuum level puts them."}, "search": ["the learned potential PET-MAD, with D3's dispersion, relaxed 32 placings, and has a work of separation of 1.00 J/m² for this one", "CaF₂ ends, before relaxing and in one cell of its face, in F, Ca at 0.8 Å, F at 1.6 Å", "HfSiO₄ ends, before relaxing and in one cell of its face, in O₂, Hf₂Si₂O₄ at 1.2 Å, O₂ at 2.4 Å"], "other_endings": [], "bonding": "shortest distance across 2.05 Å (Hf–F, the film's atom first); contacts within 1.17 times their covalent radii and 0.7 Å of both atoms' shortest: Hf–F 5.2 per nm² at 2.05–2.19 Å, O–Ca 6.5 per nm² at 2.41–2.75 Å", "structure": {"cell_A": [[0.0, 6.647, 0.0], [-11.512, 0.0, 0.0], [0.0, 0.0, 51.2]], "symbols": "F Ca F F Ca F F Ca F F Ca F F Ca F F Ca F F Ca F F Ca F F Ca F F Ca F F Ca F F Ca F F Ca F F Ca F F Ca F F Ca F F Ca F F Ca F F Ca F F Ca F F Ca F F Ca F F Ca F F Ca F F Ca F F Ca F F Ca F F Ca F F Ca F F Ca F F Ca F F Ca F F Ca F F Ca F F Ca F F Ca F O O Hf Hf Si Si O O O O O O O O Hf Hf Si Si O O O O O O O O Hf Hf Si Si O O O O O O O O Hf Hf Si Si O O O O O O O O Hf Hf Si Si O O O O O O O O Hf Hf Si Si O O O O O O O O Hf Hf Si Si O O O O O O O O Hf Hf Si Si O O O O O O O O Hf Hf Si Si O O O O O O O O Hf Hf Si Si O O O O O O O O Hf Hf Si Si O O O O O O O O Hf Hf Si Si O O O O O O", "substrate_atoms": 108, "positions_from_the_learned_potential_A": [[-7.67, 0.0, 6.84], [-5.75, 1.11, 7.65], [-7.67, 2.22, 8.44], [-5.76, 1.11, 9.98], [-7.68, 2.21, 10.77], [-7.67, 6.64, 11.56], [-7.67, 2.22, 13.13], [-7.67, 0.0, 13.91], [-5.76, 1.11, 14.7], [-7.67, 0.0, 16.26], [-5.76, 1.11, 17.05], [-7.67, 2.22, 17.83], [-5.75, 1.13, 19.42], [-7.7, 2.22, 20.16], [-7.72, 6.64, 20.91], [-7.89, 1.96, 22.6], [-7.64, 6.53, 23.38], [-5.91, 1.21, 24.54], [-9.59, 3.33, 6.84], [-7.67, 4.43, 7.65], [-9.59, 5.54, 8.44], [-7.67, 4.43, 9.98], [-9.6, 5.54, 10.77], [-9.59, 3.32, 11.56], [-9.59, 5.54, 13.13], [-9.59, 3.32, 13.91], [-7.67, 4.43, 14.7], [-9.59, 3.32, 16.26], [-7.67, 4.43, 17.05], [-9.59, 5.54, 17.83], [-7.64, 4.42, 19.37], [-9.56, 5.56, 20.14], [-9.55, 3.42, 20.94], [-9.72, 5.79, 22.65], [-9.53, 3.49, 23.27], [-7.62, 4.44, 22.77], [-3.83, 0.0, 6.84], [-1.92, 1.11, 7.65], [-3.83, 2.22, 8.44], [-1.92, 1.11, 9.98], [-3.84, 2.21, 10.77], [-3.84, 6.64, 11.56], [-3.84, 2.22, 13.13], [-3.84, 0.0, 13.91], [-1.92, 1.11, 14.7], [-3.84, 0.0, 16.26], [-1.92, 1.11, 17.05], [-3.84, 2.22, 17.83], [-1.91, 1.11, 19.37], [-3.79, 2.18, 20.21], [-3.76, 6.63, 20.94], [-3.98, 2.37, 22.83], [-3.73, 6.64, 23.39], [-1.95, 1.02, 22.53], [-5.75, 3.33, 6.84], [-3.84, 4.43, 7.65], [-5.75, 5.54, 8.44], [-3.84, 4.43, 9.98], [-5.76, 5.54, 10.77], [-5.76, 3.32, 11.56], [-5.76, 5.54, 13.13], [-5.76, 3.32, 13.91], [-3.84, 4.43, 14.7], [-5.76, 3.32, 16.26], [-3.84, 4.43, 17.05], [-5.76, 5.54, 17.83], [-3.85, 4.4, 19.41], [-5.77, 5.57, 20.2], [-5.76, 3.3, 21.0], [-5.64, 6.13, 22.45], [-5.99, 3.1, 23.2], [-5.64, 4.8, 24.61], [-11.51, 0.0, 6.84], [-9.59, 1.11, 7.65], [-11.51, 2.22, 8.44], [-9.59, 1.11, 9.98], [-0.0, 2.21, 10.77], [-11.51, 6.64, 11.56], [-11.51, 2.22, 13.13], [0.0, 0.0, 13.91], [-9.59, 1.11, 14.7], [0.0, 0.0, 16.26], [-9.59, 1.11, 17.05], [-11.51, 2.22, 17.83], [-9.62, 1.14, 19.4], [-0.02, 2.23, 20.17], [-0.02, 6.58, 20.89], [-11.28, 2.37, 22.47], [-0.2, 6.53, 23.1], [-0.16, 1.46, 24.67], [-1.91, 3.33, 6.84], [-11.51, 4.43, 7.65], [-1.91, 5.54, 8.44], [-11.51, 4.43, 9.98], [-1.92, 5.54, 10.77], [-1.92, 3.32, 11.56], [-1.92, 5.54, 13.13], [-1.92, 3.32, 13.91], [-11.51, 4.43, 14.7], [-1.92, 3.32, 16.26], [-11.51, 4.43, 17.05], [-1.92, 5.54, 17.83], [-0.01, 4.41, 19.39], [-1.95, 5.51, 20.16], [-1.93, 3.31, 21.01], [-2.02, 5.18, 22.78], [-1.84, 3.03, 23.44], [-11.42, 4.52, 24.46], [-5.28, 4.66, 44.36], [-6.3, 1.33, 44.36], [-2.16, 1.33, 43.09], [-3.68, 4.66, 43.09], [-0.71, 4.66, 43.28], [-5.12, 1.33, 43.28], [-1.82, 3.46, 43.28], [-4.01, 2.53, 43.28], [-1.82, 5.85, 43.28], [-4.01, 0.14, 43.28], [-6.06, 1.34, 41.92], [-5.52, 4.66, 41.92], [-2.58, 1.34, 41.05], [-3.25, 4.66, 41.05], [-5.09, 4.66, 39.84], [-0.74, 1.34, 39.84], [-3.63, 1.33, 39.83], [-2.2, 4.66, 39.83], [-4.67, 0.1, 39.83], [-1.16, 5.89, 39.83], [-4.67, 2.57, 39.83], [-1.16, 3.42, 39.83], [-3.22, 4.66, 38.6], [-2.61, 1.33, 38.6], [-5.48, 4.66, 37.75], [-6.1, 1.33, 37.75], [-2.19, 1.34, 36.52], [-3.63, 4.66, 36.52], [-0.76, 4.66, 36.52], [-5.07, 1.33, 36.52], [-1.78, 3.42, 36.52], [-4.05, 2.57, 36.52], [-1.79, 5.89, 36.52], [-4.04, 0.1, 36.51], [-6.1, 1.34, 35.28], [-5.48, 4.66, 35.28], [-2.61, 1.34, 34.44], [-3.22, 4.66, 34.44], [-5.07, 4.66, 33.2], [-0.76, 1.33, 33.2], [-3.64, 1.34, 33.2], [-2.19, 4.66, 33.2], [-4.66, 0.1, 33.2], [-1.17, 5.9, 33.2], [-4.66, 2.57, 33.2], [-1.17, 3.42, 33.2], [-3.22, 4.66, 31.97], [-2.61, 1.33, 31.97], [-5.48, 4.66, 31.12], [-6.1, 1.33, 31.12], [-2.2, 1.34, 29.89], [-3.63, 4.66, 29.88], [-0.76, 4.66, 29.88], [-5.07, 1.34, 29.89], [-1.79, 3.43, 29.89], [-4.04, 2.57, 29.89], [-1.79, 5.89, 29.88], [-4.04, 0.1, 29.88], [-6.11, 1.34, 28.66], [-5.47, 4.65, 28.66], [-2.61, 1.35, 27.8], [-3.21, 4.67, 27.8], [-5.05, 4.67, 26.58], [-0.77, 1.33, 26.62], [-3.62, 1.35, 26.54], [-2.22, 4.67, 26.52], [-4.67, 0.11, 26.58], [-1.14, 5.89, 26.51], [-4.68, 2.57, 26.55], [-1.17, 3.43, 26.52], [-3.26, 4.67, 25.3], [-2.59, 1.33, 25.31], [-11.04, 4.66, 44.36], [-0.55, 1.33, 44.36], [-7.91, 1.33, 43.09], [-9.43, 4.66, 43.09], [-6.46, 4.66, 43.28], [-10.88, 1.33, 43.28], [-7.58, 3.46, 43.28], [-9.76, 2.53, 43.28], [-7.58, 5.85, 43.28], [-9.76, 0.14, 43.28], [-0.3, 1.34, 41.92], [-11.28, 4.66, 41.92], [-8.33, 1.34, 41.05], [-9.01, 4.66, 41.05], [-10.85, 4.66, 39.84], [-6.5, 1.34, 39.84], [-9.39, 1.33, 39.83], [-7.95, 4.66, 39.83], [-10.42, 0.1, 39.83], [-6.92, 5.89, 39.83], [-10.42, 2.57, 39.83], [-6.92, 3.42, 39.83], [-8.98, 4.66, 38.6], [-8.36, 1.33, 38.6], [-11.24, 4.66, 37.75], [-0.34, 1.33, 37.75], [-7.95, 1.34, 36.52], [-9.39, 4.66, 36.52], [-6.51, 4.66, 36.52], [-10.83, 1.33, 36.52], [-7.54, 3.42, 36.52], [-9.8, 2.57, 36.52], [-7.54, 5.89, 36.52], [-9.8, 0.1, 36.51], [-0.35, 1.34, 35.28], [-11.24, 4.66, 35.28], [-8.36, 1.34, 34.44], [-8.98, 4.66, 34.44], [-10.83, 4.66, 33.2], [-6.51, 1.33, 33.2], [-9.39, 1.34, 33.2], [-7.95, 4.66, 33.2], [-10.42, 0.1, 33.2], [-6.92, 5.9, 33.2], [-10.42, 2.57, 33.2], [-6.92, 3.42, 33.2], [-8.98, 4.66, 31.97], [-8.36, 1.33, 31.97], [-11.24, 4.66, 31.12], [-0.34, 1.33, 31.12], [-7.95, 1.33, 29.88], [-9.39, 4.66, 29.88], [-6.51, 4.66, 29.89], [-10.82, 1.33, 29.89], [-7.55, 3.43, 29.89], [-9.79, 2.56, 29.89], [-7.55, 5.89, 29.88], [-9.79, 0.1, 29.88], [-0.36, 1.33, 28.68], [-11.23, 4.66, 28.65], [-8.35, 1.33, 27.8], [-8.98, 4.64, 27.8], [-10.82, 4.64, 26.56], [-6.53, 1.32, 26.59], [-9.37, 1.32, 26.54], [-7.97, 4.64, 26.53], [-10.43, 0.09, 26.58], [-6.93, 5.88, 26.57], [-10.41, 2.56, 26.61], [-6.91, 3.42, 26.51], [-9.04, 4.65, 25.33], [-8.32, 1.3, 25.32]], "relaxed_positions_A": [[-7.67, 0.0, 6.84], [-5.75, 1.11, 7.65], [-7.67, 2.22, 8.44], [-5.76, 1.11, 9.98], [-7.68, 2.21, 10.77], [-7.67, 6.64, 11.56], [-7.67, 2.22, 13.13], [-7.67, 0.0, 13.91], [-5.76, 1.11, 14.7], [-7.67, 0.0, 16.26], [-5.76, 1.11, 17.05], [-7.67, 2.22, 17.83], [-5.75, 1.13, 19.41], [-7.7, 2.21, 20.16], [-7.72, 6.64, 20.9], [-7.87, 1.96, 22.58], [-7.64, 6.52, 23.37], [-5.9, 1.21, 24.51], [-9.59, 3.33, 6.84], [-7.67, 4.43, 7.65], [-9.59, 5.54, 8.44], [-7.67, 4.43, 9.98], [-9.6, 5.54, 10.77], [-9.59, 3.32, 11.56], [-9.59, 5.54, 13.13], [-9.59, 3.32, 13.91], [-7.67, 4.43, 14.7], [-9.59, 3.32, 16.26], [-7.67, 4.43, 17.05], [-9.59, 5.54, 17.83], [-7.64, 4.42, 19.37], [-9.56, 5.55, 20.14], [-9.55, 3.42, 20.93], [-9.72, 5.78, 22.63], [-9.53, 3.48, 23.26], [-7.62, 4.43, 22.76], [-3.83, 0.0, 6.84], [-1.92, 1.11, 7.65], [-3.83, 2.22, 8.44], [-1.92, 1.11, 9.98], [-3.84, 2.21, 10.77], [-3.84, 6.64, 11.56], [-3.84, 2.22, 13.13], [-3.84, 0.0, 13.91], [-1.92, 1.11, 14.7], [-3.84, 0.0, 16.26], [-1.92, 1.11, 17.05], [-3.84, 2.22, 17.83], [-1.91, 1.11, 19.36], [-3.79, 2.18, 20.21], [-3.77, 6.63, 20.92], [-3.98, 2.37, 22.79], [-3.72, 6.64, 23.39], [-1.95, 1.02, 22.52], [-5.75, 3.33, 6.84], [-3.84, 4.43, 7.65], [-5.75, 5.54, 8.44], [-3.84, 4.43, 9.98], [-5.76, 5.54, 10.77], [-5.76, 3.32, 11.56], [-5.76, 5.54, 13.13], [-5.76, 3.32, 13.91], [-3.84, 4.43, 14.7], [-5.76, 3.32, 16.26], [-3.84, 4.43, 17.05], [-5.76, 5.54, 17.83], [-3.86, 4.4, 19.4], [-5.77, 5.57, 20.2], [-5.76, 3.3, 20.99], [-5.64, 6.13, 22.44], [-5.98, 3.11, 23.19], [-5.65, 4.8, 24.59], [-11.51, 0.0, 6.84], [-9.59, 1.11, 7.65], [-11.51, 2.22, 8.44], [-9.59, 1.11, 9.98], [-0.0, 2.21, 10.77], [-11.51, 6.64, 11.56], [-11.51, 2.22, 13.13], [0.0, 0.0, 13.91], [-9.59, 1.11, 14.7], [0.0, 0.0, 16.26], [-9.59, 1.11, 17.05], [-11.51, 2.22, 17.83], [-9.62, 1.14, 19.39], [-0.02, 2.22, 20.17], [-0.03, 6.58, 20.88], [-11.28, 2.37, 22.45], [-0.2, 6.53, 23.1], [-0.15, 1.46, 24.65], [-1.91, 3.33, 6.84], [-11.51, 4.43, 7.65], [-1.91, 5.54, 8.44], [-11.51, 4.43, 9.98], [-1.92, 5.54, 10.77], [-1.92, 3.32, 11.56], [-1.92, 5.54, 13.13], [-1.92, 3.32, 13.91], [-11.51, 4.43, 14.7], [-1.92, 3.32, 16.26], [-11.51, 4.43, 17.05], [-1.92, 5.54, 17.83], [-0.01, 4.41, 19.38], [-1.95, 5.51, 20.16], [-1.93, 3.31, 20.99], [-2.01, 5.18, 22.75], [-1.84, 3.02, 23.43], [-11.43, 4.52, 24.44], [-5.28, 4.66, 44.33], [-6.3, 1.34, 44.33], [-2.15, 1.34, 43.06], [-3.67, 4.66, 43.06], [-0.71, 4.66, 43.25], [-5.12, 1.34, 43.25], [-1.82, 3.46, 43.25], [-4.01, 2.54, 43.25], [-1.82, 5.86, 43.25], [-4.01, 0.14, 43.25], [-6.06, 1.34, 41.89], [-5.52, 4.66, 41.89], [-2.58, 1.34, 41.02], [-3.25, 4.66, 41.02], [-5.09, 4.66, 39.81], [-0.74, 1.34, 39.81], [-3.63, 1.34, 39.8], [-2.2, 4.66, 39.8], [-4.66, 0.11, 39.81], [-1.16, 5.9, 39.81], [-4.66, 2.57, 39.8], [-1.16, 3.43, 39.8], [-3.22, 4.66, 38.57], [-2.6, 1.34, 38.57], [-5.48, 4.66, 37.72], [-6.1, 1.34, 37.72], [-2.19, 1.34, 36.49], [-3.63, 4.66, 36.49], [-0.76, 4.66, 36.49], [-5.07, 1.34, 36.49], [-1.78, 3.42, 36.49], [-4.05, 2.58, 36.49], [-1.78, 5.9, 36.49], [-4.04, 0.1, 36.49], [-6.1, 1.34, 35.25], [-5.48, 4.66, 35.25], [-2.61, 1.34, 34.41], [-3.22, 4.66, 34.41], [-5.07, 4.66, 33.17], [-0.76, 1.34, 33.17], [-3.63, 1.34, 33.17], [-2.19, 4.66, 33.17], [-4.66, 0.1, 33.17], [-1.17, 5.9, 33.17], [-4.66, 2.58, 33.17], [-1.17, 3.42, 33.17], [-3.22, 4.66, 31.94], [-2.6, 1.34, 31.94], [-5.48, 4.66, 31.09], [-6.1, 1.34, 31.09], [-2.2, 1.34, 29.86], [-3.63, 4.66, 29.85], [-0.76, 4.66, 29.86], [-5.07, 1.34, 29.86], [-1.79, 3.43, 29.86], [-4.03, 2.57, 29.86], [-1.79, 5.9, 29.85], [-4.03, 0.11, 29.85], [-6.11, 1.35, 28.63], [-5.46, 4.66, 28.63], [-2.61, 1.36, 27.77], [-3.21, 4.68, 27.76], [-5.05, 4.68, 26.55], [-0.77, 1.34, 26.6], [-3.62, 1.36, 26.51], [-2.22, 4.68, 26.48], [-4.66, 0.12, 26.55], [-1.14, 5.89, 26.48], [-4.68, 2.58, 26.51], [-1.17, 3.44, 26.49], [-3.26, 4.69, 25.27], [-2.59, 1.33, 25.27], [-11.04, 4.66, 44.33], [-0.55, 1.34, 44.33], [-7.91, 1.34, 43.06], [-9.43, 4.66, 43.06], [-6.46, 4.66, 43.25], [-10.88, 1.34, 43.25], [-7.58, 3.46, 43.25], [-9.76, 2.54, 43.25], [-7.58, 5.86, 43.25], [-9.76, 0.14, 43.25], [-0.3, 1.34, 41.89], [-11.28, 4.66, 41.89], [-8.33, 1.34, 41.02], [-9.01, 4.66, 41.02], [-10.85, 4.66, 39.81], [-6.49, 1.34, 39.81], [-9.39, 1.34, 39.8], [-7.95, 4.66, 39.8], [-10.42, 0.11, 39.81], [-6.92, 5.9, 39.81], [-10.42, 2.57, 39.8], [-6.92, 3.43, 39.8], [-8.98, 4.66, 38.57], [-8.36, 1.34, 38.57], [-11.24, 4.66, 37.72], [-0.34, 1.34, 37.72], [-7.95, 1.34, 36.49], [-9.39, 4.66, 36.49], [-6.51, 4.66, 36.49], [-10.83, 1.34, 36.49], [-7.54, 3.42, 36.49], [-9.8, 2.58, 36.49], [-7.54, 5.9, 36.49], [-9.8, 0.1, 36.49], [-0.35, 1.34, 35.25], [-11.24, 4.66, 35.25], [-8.36, 1.34, 34.41], [-8.98, 4.66, 34.41], [-10.83, 4.66, 33.17], [-6.51, 1.34, 33.17], [-9.39, 1.34, 33.17], [-7.95, 4.66, 33.17], [-10.42, 0.1, 33.17], [-6.92, 5.9, 33.17], [-10.42, 2.58, 33.17], [-6.92, 3.42, 33.17], [-8.98, 4.66, 31.94], [-8.36, 1.34, 31.94], [-11.24, 4.66, 31.09], [-0.34, 1.34, 31.09], [-7.95, 1.34, 29.86], [-9.38, 4.66, 29.85], [-6.51, 4.66, 29.86], [-10.82, 1.34, 29.87], [-7.55, 3.43, 29.86], [-9.79, 2.57, 29.86], [-7.55, 5.89, 29.85], [-9.79, 0.11, 29.85], [-0.36, 1.34, 28.65], [-11.23, 4.66, 28.62], [-8.35, 1.34, 27.77], [-8.98, 4.65, 27.77], [-10.82, 4.65, 26.54], [-6.53, 1.33, 26.56], [-9.37, 1.33, 26.51], [-7.97, 4.65, 26.51], [-10.43, 0.1, 26.55], [-6.93, 5.89, 26.55], [-10.41, 2.57, 26.58], [-6.91, 3.43, 26.49], [-9.03, 4.66, 25.3], [-8.32, 1.31, 25.29]], "largest_force_eV_per_A": 0.016}, "notes_on_the_results": {"warnings": ["The interface has rearranged, moving an atom of F in CaF₂ by 2.2 Å. The work includes that, and another search could end elsewhere."]}, "run_times": ["structure search with the learned potential PET-MAD and D3 (252 atoms): 1,040 s on 16 vCPUs (AMD EPYC).", "r²SCAN+rVV10 potentials and edges of a bulk crystal in our DFT code, 2 runs (3 to 12 atoms): 7 to 9 s each on 16 vCPUs (AMD EPYC, Intel Xeon).", "HSE06 band edges of a bulk crystal in our DFT code, 2 runs (3 to 12 atoms): 5 to 29 s each on 16 vCPUs (Intel Xeon).", "r²SCAN+rVV10 relaxation of a slab in our DFT code, 3 runs (108 to 252 atoms): 149 to 1,290 s each on 16 vCPUs (AMD EPYC).", "r²SCAN+rVV10 single point of a slab in our DFT code, 3 runs (108 to 252 atoms): 50 to 371 s each on 16 vCPUs (AMD EPYC, Intel Xeon)."]}